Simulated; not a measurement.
{"property": "nucleation of a metal on a surface: a small cluster, flat against heaped", "metal": "Ni", "atoms": 3, "substrate": "graphene", "series": ["Ni clusters on graphene, by the number of atoms", "Clusters of 3 atoms on graphene, by the metal", "Clusters of 3 Ni atoms, by the substrate"], "slab": "It's one free-standing layer. Its cell has 50 atoms.", "method": "Plane-wave PAW DFT, with a dipole correction, a 4×4 k-mesh and 0.05 eV of Gaussian smearing, from which the energies are extrapolated to none. r²SCAN+rVV10 (cutoff 510 eV) chose the structures. PBEsol (420 eV) and rev-vdW-DF2 (420 eV) relaxed those again wherever they give a value, with no wider search. Each of these has its own lattice constant. In the DFT code each final energy had a search for lower electronic states with collinear spins, which doesn't try every magnetic order. There is no spin–orbit, zero-point or thermal term, and no vibrations were calculated. The free atom is in each method's lowest state, which needn't be the real atom's.", "search": "The learned potentials PET-MAD-S v1.6.0 and PET-OMat-S v1.0.0 (with D3) and a third one relaxed 370 random, grown and altered starts, and any that split or came within 4.3 Å of its periodic image was dropped. r²SCAN+rVV10 at 450 eV on a 2×2 k-mesh shifted off Γ began to relax 18 of their low structures, and went on with 7, of which 3 had the full settings. A potential also chose some of the relaxations' steps, but every structure here ends on DFT's own forces (at most 0.06 eV/Å, or 0.08 in the other relaxed methods).", "definitions": "A cluster is heaped if an atom sits on top of others, or stands over 1.2 Å above one and clearly further from the slab, so an upright one counts. Any other is called flat, and can be tilted, puckered or even three-dimensional. Either may be a saddle. One under which a bond of the slab has parted counts apart, as reacted. Reactions, alloying and defects weren't searched for. But for their difference, the energies are of the lower of flat and heaped, and a positive binding is a gain.", "known_errors": "This method missed our own marks against measurements. In r²SCAN+rVV10, dimers' binding on metals had a median error of 47% (0.09 eV; always guessing the measured median gives 34%), too strong in 6 of 14, with the right sign in 10 of 11 changes over 0.1 eV. Lone atoms' binding, nearly all on metals, had a median error of 26% (0.53 eV; always guessing the measured median gives 15%), too strong in 21 of 26, with the right sign in 48 of 62 changes over 0.1 eV. Whether the flat cluster of six is the lower gave the observed wetting in 50 of 59 pairs, and wrongly said 'wets' in 9 and 'does not wet' in 0, while guessing that metals alone are wetted gets 50. No nitride, silica or passivated face was among these. A search of twice the effort from another seed, on 25 random pairs of this sort, ended over 0.1 eV lower for 8 of 129 structures and as much higher for 1 (by at most 1.2 eV, or 11% of that one's binding against free atoms). It found 6 forms that the first hadn't, and missed 3. With a denser mesh (and a metal one layer thicker) or a wider sheet, the binding per atom of 12 clusters of four against free atoms moved by at most 0.09 eV (2%). Heaped less flat moved by at most 0.11 eV (10% of its mean size), but for one case whose new search missed the lowest heap, by 2.0 eV.", "doubts": ["Some of these results are doubtful; see the notes after them."], "energies_eV": {"heaped less flat, for the whole cluster (positive if flat is lower)": {"r²SCAN+rVV10": -0.52, "PBEsol": -0.24, "rev-vdW-DF2": -0.42}, "binding per atom, against lone adatoms": {"r²SCAN+rVV10": 1.06, "PBEsol": 0.72, "rev-vdW-DF2": 0.89}, "binding of the last atom, against a lone adatom": {"r²SCAN+rVV10": 1.83, "PBEsol": 1.75, "rev-vdW-DF2": 1.79}, "energy per atom over the bulk metal": {"r²SCAN+rVV10": 2.6, "PBEsol": 2.64, "rev-vdW-DF2": 2.43}, "binding per atom, against free atoms": {"r²SCAN+rVV10": 2.25, "PBEsol": 2.82, "rev-vdW-DF2": 2.44}}, "agreement_on_the_sign": {"heaped less flat, for the whole cluster (positive if flat is lower)": "all 3 methods agree", "binding per atom, against lone adatoms": "all 3 methods agree"}, "structures_in_r²SCAN+rVV10": {"surface_cell_ang": [[12.27, 0.0], [6.14, 10.63]], "flat": {"shape": "planar", "raised_atoms": 0, "distances_between_neighbours_ang": [2.26, 2.33, 2.33], "each_atom's_nearest_in_the_slab_ang": ["C 2.03, C 2.06", "C 2.03, C 2.08", "C 2.03, C 2.09"], "heights_over_the_clean_slab's_highest_atom_but_H_ang": [1.97, 1.98, 2.0], "largest_move_of_a_slab_atom_but_H_ang": 0.07, "bader_charge_e": 0.68, "atoms'_Hirshfeld_moments_muB": [0.7, 0.8, 0.8], "moment_of_the_cell_muB": 2.0, "work_function_eV": 3.92, "binding_within_the_cluster_lifted_off_and_frozen_eV": 4.42, "binding_of_that_frozen_cluster_to_the_slab_eV": 1.82, "distance_to_its_periodic_image_ang": 9.9, "atoms_from_its_middle_ang": ["Ni -1.18 0.67 -0.01", "Ni 0.03 -1.32 0.00", "Ni 1.15 0.65 0.01"], "nearest_slab_atoms_ang": ["C -0.58 0.36 -1.93", "C -0.58 -1.08 -1.93", "C 0.67 1.07 -1.91", "C -1.81 1.07 -1.93", "C 0.67 -1.79 -1.92", "C 1.90 0.35 -1.91", "C 1.90 -1.08 -1.93", "C -3.04 0.34 -1.94", "C -1.80 2.49 -1.94", "C -1.81 -1.79 -2.01", "C 0.66 2.50 -2.00", "C 0.66 -3.21 -1.96", "C 3.13 1.06 -1.95", "C -3.03 -1.08 -1.99", "C -0.57 3.19 -1.99", "C -1.80 -3.20 -2.02", "C -0.57 -3.91 -2.00", "C 1.89 3.19 -2.02", "C 3.12 2.48 -1.99"]}, "heaped": {"shape": "planar", "raised_atoms": 1, "distances_between_neighbours_ang": [2.23, 2.25, 2.25], "each_atom's_nearest_in_the_slab_ang": ["C 4.08", "C 2.03, C 2.04", "C 2.03, C 2.04"], "heights_over_the_clean_slab's_highest_atom_but_H_ang": [3.91, 1.96, 1.96], "largest_move_of_a_slab_atom_but_H_ang": 0.06, "bader_charge_e": 0.45, "atoms'_Hirshfeld_moments_muB": [1.1, 0.5, 0.5], "moment_of_the_cell_muB": 2.0, "work_function_eV": 3.85, "binding_within_the_cluster_lifted_off_and_frozen_eV": 4.48, "binding_of_that_frozen_cluster_to_the_slab_eV": 2.27, "distance_to_its_periodic_image_ang": 10.0, "atoms_from_its_middle_ang": ["Ni -0.06 0.04 1.30", "Ni 0.59 0.95 -0.65", "Ni -0.53 -0.98 -0.65"], "nearest_slab_atoms_ang": ["C 0.03 1.40 -2.55", "C -1.20 -0.74 -2.55", "C 1.28 0.68 -2.55", "C 0.05 -1.46 -2.55", "C -1.20 0.69 -2.57", "C 1.28 -0.75 -2.57", "C 0.04 2.82 -2.59", "C -2.43 -1.45 -2.59", "C 2.51 1.40 -2.59", "C 0.04 -2.88 -2.59", "C 1.27 3.52 -2.61", "C 2.50 2.81 -2.61", "C -2.42 -2.87 -2.61", "C -1.19 -3.58 -2.61"]}}, "lone_adatom": {"binding_against_the_free_atom_eV": {"r²SCAN+rVV10": 1.19, "PBEsol": 2.09, "rev-vdW-DF2": 1.55}, "in_r²SCAN+rVV10": {"each_atom's_nearest_in_the_slab_ang": ["C 2.09, C 2.09, C 2.09, C 2.09, C 2.09, C 2.09"], "heights_over_the_clean_slab's_highest_atom_but_H_ang": [1.5], "largest_move_of_a_slab_atom_but_H_ang": 0.03, "bader_charge_e": 0.49, "atoms'_Hirshfeld_moments_muB": [0.0], "moment_of_the_cell_muB": 0.0, "work_function_eV": 3.7}}, "free_atom's_unpaired_electrons": {"r²SCAN+rVV10": 2.0, "PBEsol": 2.0, "rev-vdW-DF2": 2.0}, "bulk_metal_cohesive_energy_eV": {"r²SCAN+rVV10": 4.85, "PBEsol": 5.46, "rev-vdW-DF2": 4.88}, "clean_slab_in_r²SCAN+rVV10": {"work_function_eV": 4.27}, "other_runs": "Those of the lone adatom, the clean slab and the other references are in this pair's record of two atoms, and each smaller cluster's in its own.", "notes_on_the_results": {"doubts": ["The program questioned the state or energy of the free atom in rev-vdW-DF2 (unfinished_search)."]}, "run_times": ["relaxations with a learned potential, and not DFT, 4 runs (53 atoms): 1 to 10 s each on one shared H100.", "search for a cluster's structures on the learned potential PET-MAD-S v1.6.0 (53 atoms): 221 s on 8 vCPUs (AMD EPYC).", "search for a cluster's structures on the learned potential PET-OMat-S v1.0.0 (53 atoms): 223 s on 8 vCPUs (AMD EPYC).", "r²SCAN+rVV10 points of a first look at a cluster, in the DFT code, 6 runs (53 atoms): 57 to 145 s each on 8 vCPUs (AMD EPYC, Intel Xeon).", "r²SCAN+rVV10 points of a first look at a cluster (first steps chosen on PET-MAD-S v1.6.0, corrected to them), in the DFT code, 7 runs (53 atoms): 62 to 199 s each on 8 vCPUs (AMD EPYC, Intel Xeon).", "r²SCAN+rVV10 points of a first look at a cluster (first steps chosen on PET-OMat-S v1.0.0, corrected to them), in the DFT code, 5 runs (53 atoms): 84 to 238 s each on 8 vCPUs (AMD EPYC, Intel Xeon).", "r²SCAN+rVV10 points that relax a cluster (first steps chosen on PET-MAD-S v1.6.0, corrected to them), in the DFT code, 4 runs (53 atoms): 69 to 203 s each on 8 vCPUs (AMD EPYC).", "r²SCAN+rVV10 points that relax a cluster, in the DFT code, 2 runs (53 atoms): 113 to 131 s each on 8 vCPUs (AMD EPYC, Intel Xeon).", "r²SCAN+rVV10 points that relax a cluster (first steps chosen on PET-OMat-S v1.0.0, corrected to them), in the DFT code (53 atoms): 82 s on 8 vCPUs (AMD EPYC).", "r²SCAN+rVV10 points that relax a cluster, with the search for lower states (first steps chosen on PET-MAD-S v1.6.0, corrected to them), in the DFT code, 2 runs (53 atoms): 353 to 428 s each on 16 vCPUs (AMD EPYC).", "r²SCAN+rVV10 points that relax a cluster, with the search for lower states (first steps chosen on PET-OMat-S v1.0.0, corrected to them), in the DFT code (53 atoms): 596 s on 16 vCPUs (Intel Xeon).", "PBEsol points that relax a cluster, with the search for lower states (first steps chosen on PET-OMat-S v1.0.0, corrected to them), in the DFT code (53 atoms): 221 s on 16 vCPUs (AMD EPYC).", "rev-vdW-DF2 points that relax a cluster, with the search for lower states (first steps chosen on PET-OMat-S v1.0.0, corrected to them), in the DFT code (53 atoms): 202 s on 16 vCPUs (Intel Xeon).", "r²SCAN+rVV10 single points of a cluster lifted off its slab, with the search for lower states, in the DFT code, 2 runs (3 atoms): 295 to 360 s each on 8 vCPUs (AMD EPYC).", "PBEsol points that relax a cluster, with the search for lower states (first steps chosen on PET-MAD-S v1.6.0, corrected to them), in the DFT code (53 atoms): 134 s on 16 vCPUs (AMD EPYC).", "rev-vdW-DF2 points that relax a cluster, with the search for lower states (first steps chosen on PET-MAD-S v1.6.0, corrected to them), in the DFT code (53 atoms): 341 s on 16 vCPUs (Intel Xeon)."]}